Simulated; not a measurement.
{"formula": "FrSiS3", "space_group": "Cc", "property": "Bader charges", "method": {"name": "r²SCAN+rVV10, with Bader's analysis of the density", "program": "our DFT code", "known_error": "In our tests on over 100 crystals, our DFT code's and VASP's mean charges of an element differed by 0.01 e in the median, and by about 0.3 e at most, in perchlorates, where our DFT code's match a calculation with all the electrons."}, "notes": ["Sites are numbered by element in the order of the structure's list, and are given only where an element's atoms differ by 0.05 e or more.", "A Bader charge is not an oxidation state: in a salt it's usually smaller, and in an alloy it also counts how the atoms share the space.", "Our own script averages the atoms' charges, and gives any maximum of the density on a bond between two like atoms of a non-metal or metalloid to those atoms.", "The values leave out spin–orbit coupling.", "The remaining notes are on the crystal's structure and ground state.", "Nearly all the compounds of Fr from which the hull is built are copies of like elements' compounds, so a missing competing phase is likelier than usual.", "The gap in r²SCAN+rVV10 is typically 20 to 30% too narrow, by our tests."], "caution": "The crystal's structure or ground state is in some doubt; see the notes after the results.", "values": {"mean_charges_e": {"Fr": 0.84, "Si": 2.65, "S": -1.16}, "charges_of_unlike_sites_e": {"S1": -0.74, "S2": -0.7, "S3": -1.37, "S4": -1.36, "S5": -1.39, "S6": -1.4}, "mean_basin_volumes_Å3": {"Fr": 41.4, "Si": 5.9, "S": 32.7}}, "structure": {"cell": {"a": 7.741, "b": 12.517, "c": 12.03, "beta": 91.64}, "sites": [["Fr", "4a", 0, 0.0886, 0], ["Fr", "4a", 0.101, 0.2241, 0.3019], ["Si", "4a", 0.1036, 0.4471, 0.7395], ["Si", "4a", 0.4611, 0.0526, 0.4983], ["S", "4a", 0.1429, 0.294, 0.8225], ["S", "4a", 0.2088, 0.3626, 0.978], ["S", "4a", 0.2815, 0.1472, 0.5678], ["S", "4a", 0.3183, 0.4594, 0.2307], ["S", "4a", 0.3907, -0.0103, 0.3334], ["S", "4a", 0.505, 0.1018, 0.0783]], "relaxed_in": "r²SCAN+rVV10", "starting_structure": "a guess, made by putting other elements into another crystal's structure, with its cell estimated from like compounds, by learned potentials and a fit to DFT's volumes"}, "ground_state": {"method": "r²SCAN+rVV10", "program": "our DFT code", "energy_above_hull_meV_per_atom": 0, "magnetic_order": "none"}, "notes_on_the_results": {"notes": ["The remaining notes are on the crystal's structure and ground state.", "The crystal's relaxation moved far from the starting structure."]}, "run_times": {"this_property": ["Our DFT code, r²SCAN+rVV10 single point with Bader charges (20 atoms, 75 k-points): 24 s on 16 vCPUs (AMD EPYC)."]}}